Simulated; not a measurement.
{"material": "Pm-3m ScAl₃(100) on Cmc2₁ SrBi₂Ta₂O₉(100)", "family": "metals on semiconductors and insulators", "design": {"substrate": "SrBi2Ta2O9", "film": "ScAl3", "fit": 1}, "method": "One abrupt interface between two stoichiometric slabs in vacuum, at 0 K, with the film strained to the substrate. Indices are on the axes of each space group's standard setting. Each crystal was relaxed beforehand in r²SCAN+rVV10 in VASP. The learned potential PET-MAD ranked its faces and endings, and with D3 chose the arrangement, and but for magnetic metals and some other magnets set the film's thinning and inner displacements and each slab's far face, which DFT holds as they are. r²SCAN+rVV10 in our DFT code (PAW, 480 eV, dipole correction) relaxed up to 6 Å on each side of the interface, and the same atoms of each slab alone, for up to three pairs of endings. The values are those of the pair with the highest work of separation less the cost of its two cuts, which is the potential's less what the bare slabs gain in DFT. Band edges are those of the unstrained bulk crystals in HSE06, plus any spin–orbit shift from r²SCAN in VASP, lined up by the atoms' potentials in each slab's middle, and followed to the interface along any field there.", "check_against_measurements": {"summary": "The barriers were compared with published measurements on 249 pairs, whatever face was measured and with a pair's two barriers related by its measured gap, and were 0.45 eV off for electrons and 0.53 for holes (root mean square), with the largest misses on wide gaps. Their differences between two substrates under one metal beat predicting none, though for electrons only narrowly without the gaps of over 5 eV, but those between two metals on one substrate didn't: they were 0.44 eV off against 0.38, though 70% of those measured at 0.2 eV or more had the right sign. The works were compared with those of 62 pairs, mostly from liquid drops on ceramics or glass and then raised by 28% (the median by which the solid metals' calculated surface energies exceed their liquids' measured surface tensions), and were 0.76 J/m² too high on average, most of all on nitrides, SiC and diamond, and their differences were worse than predicting none (1.04 against 0.54 J/m²). The dipole is unchecked. Where two metals' barriers were calculated to differ by 0.65 eV or more, the measured difference was typically a third of that, so a ranking of metals is the calculation's, and may not hold in real contacts. The 25 electron barriers that were calculated at 0.6 eV or less, with 1.5 eV or more for holes, were 0.5 eV too low on average. About a fifth of the library was added after this comparison: most of its magnets, ordered alloys and semimetals, every crystal of over 24 atoms, and those with Pr, Nd or a noble gas. Eleven electron barriers with those metals, seven of them Cr's, were then 0.77 eV off, or 0.43 without Cr on BN, which was 2.2 eV too low. Three more were stopped unfinished.", "properties": {"electron barrier": {"bar": "missed, with an error in a change of substrate of 0.63 eV, against a bar of 0.40 and 1.31 for predicting no change", "least_change_taken_as_resolved": "0.65 eV"}, "hole barrier": {"bar": "missed, with an error in a change of substrate of 0.80 eV, against a bar of 0.40 and 1.71 for predicting no change", "least_change_taken_as_resolved": "0.8 eV"}}, "failed": {"a barrier's change between two metals on one substrate": "an error of 0.44 eV, against a bar of 0.40 and 0.38 for predicting no change", "work of separation": "an error in a change of 1.04 J/m², against a bar of 0.45 and 0.54 for predicting no change"}}, "known_limit": "Against measurements of liquid metals on crystals with a gap, this method's works of separation did worse than predicting no change. They are those of ideal, clean faces, and can be many times the measured ones, above all on diamond, SiC and nitrides. Our DFT code often warns that a k-mesh, which is shifted off Γ, lacks the crystal's symmetry. For 107 bulk crystals with that warning, the HSE06 gaps were within 0.1 eV of VASP's. Its effect on the slabs is untested.", "warnings": ["Only those faces of SrBi₂Ta₂O₉ that have small cells were tried, so it may have one of lower energy.", "Nothing tests how far the two crystals would react in time, or whether this interface could be grown. Other faces, endings or oxygen contents can give very different values."], "caution": "Some of these results are doubtful; see the notes after them.", "substrate": {"formula": "SrBi2Ta2O9", "space_group": "Cmc2_1", "lattice_lengths_A": [24.755, 5.533, 5.518], "face": "(100)", "cells_in_the_ending": 1, "outer_planes_before_relaxing": "O₂, Bi₂ at 1.3 Å, O₂ at 2.3 Å (the cut goes through a plane of O₄, and leaves it partly filled, with O₂)", "on_the_relaxed_bare_face": "each element's outermost atom lies at a depth of 0.0 Å for O, 0.3 Å for Bi, 4.2 Å for Ta and 6.3 Å for Sr", "hse06_gap_eV": 3.74, "r2scan_rvv10_gap_without_spin_orbit_coupling_eV": 2.9, "spin_orbit_coupling_included": true, "bare_ionisation_energy_eV": 5.77, "bare_electron_affinity_eV": 2.04}, "film": {"formula": "ScAl3", "space_group": "Pm-3m", "lattice_lengths_A": [4.079, 4.079, 4.079], "face": "(100)", "cells_in_the_ending": 1, "outer_planes_before_relaxing": "ScAl, Al₂ at 2.0 Å", "on_the_relaxed_bare_face": "each element's outermost atom lies at a depth of 0.0 Å for Sc and 0.2 Å for Al", "note": "The lattice lengths are the unstrained crystal's, and the bare levels the strained film's.", "bare_work_function_eV": 3.57}, "fit": "2 cells of ScAl₃(100) on 1 of SrBi₂Ta₂O₉(100), with [01-1] along [001], in 30.5 Å² and 80 atoms; the film is strained by −4.1% and −4.3% in the plane and +2.6% along its normal", "values": {"electron_barrier_eV": 1.15, "hole_barrier_eV": 2.59, "work_of_separation_J_per_m2": 4.93, "shortest_distance_across_A": 1.79, "interface_dipole_eV": 0.39}, "standard_errors": {}, "definitions": {"electron_barrier_eV": "The substrate's conduction edge less the Fermi level.", "hole_barrier_eV": "The Fermi level less the substrate's valence edge.", "work_of_separation_J_per_m2": "The energy to part the interface into two relaxed slabs, with the film still strained.", "shortest_distance_across_A": "The shortest distance between an atom of the substrate and one of the film.", "interface_dipole_eV": "How far joining raises the film's levels against the substrate's, from where a common vacuum level puts them."}, "search": ["the learned potential PET-MAD, with D3's dispersion, relaxed 32 placings of 2 pairs of endings, and has a work of separation of 2.93 J/m² for this one", "SrBi₂Ta₂O₉ ends, before relaxing and in one cell of its face, in O₂, Bi₂ at 1.3 Å, O₂ at 2.3 Å (the cut goes through a plane of O₄, and leaves it partly filled, with O₂)", "ScAl₃ ends, before relaxing and in one cell of its face, in ScAl, Al₂ at 2.0 Å"], "other_endings": ["in the same DFT with ScAl₃ ending in Al₂, ScAl at 2.0 Å, which ranks 2.30 J/m² behind: electron barrier 0.12 eV, hole barrier 3.61 eV, dipole +2.13 eV and work of separation 2.66 J/m², with a bare work function of 4.29 eV for ScAl₃ and Al–O nearest across (its joined cell's furthest atom, of Bi, moved 1.31 Å; less sure, for charge in r²SCAN's own bands, a rearranged joined cell, a rearranged bare slab and the start of a reaction or of mixing)"], "bonding": "shortest distance across 1.79 Å (Al–O, the film's atom first); contacts within 1.17 times their covalent radii and 0.7 Å of both atoms' shortest: Al–O 19.7 per nm² at 1.79–1.85 Å, Sc–O 6.6 per nm² at 1.86 Å", "structure": {"cell_A": [[5.518, 0.0, 0.0], [0.0, 5.533, 0.0], [0.0, 0.0, 50.4]], "symbols": "O O Bi Bi O O Ta Ta O O O O Sr Sr O O O O O O Ta Ta O O Bi Bi O O O O Bi Bi O O Ta Ta O O O O Sr Sr O O O O Ta Ta O O O O Bi Bi O O Al Al Sc Al Al Al Sc Al Al Al Sc Al Al Al Sc Al Al Al Sc Al Al Al Sc Al", "substrate_atoms": 56, "positions_from_the_learned_potential_A": [[1.39, 0.34, 6.95], [4.15, 5.21, 6.95], [5.3, 0.95, 8.06], [2.54, 4.6, 8.05], [2.87, 0.78, 9.36], [0.11, 4.76, 9.36], [2.83, 1.35, 11.16], [0.07, 4.18, 11.16], [4.29, 2.71, 11.1], [1.53, 2.82, 11.1], [1.44, 0.04, 11.62], [4.2, 5.49, 11.62], [2.79, 4.14, 13.24], [0.03, 1.39, 13.24], [0.13, 3.92, 13.24], [2.89, 1.61, 13.24], [4.17, 5.45, 14.95], [1.41, 0.08, 14.95], [1.6, 2.88, 15.34], [4.36, 2.65, 15.34], [0.07, 4.16, 15.34], [2.83, 1.37, 15.34], [0.15, 4.5, 17.19], [2.91, 1.03, 17.19], [2.55, 4.32, 18.18], [5.3, 1.22, 18.18], [1.3, 2.82, 19.39], [4.06, 2.71, 19.39], [4.06, 5.48, 19.46], [1.3, 0.05, 19.46], [5.3, 3.98, 20.67], [2.55, 1.55, 20.67], [2.91, 3.8, 21.66], [0.15, 1.73, 21.66], [2.83, 4.14, 23.51], [0.07, 1.39, 23.51], [4.36, 5.42, 23.51], [1.6, 0.12, 23.51], [1.41, 2.85, 23.9], [4.17, 2.68, 23.9], [2.79, 1.37, 25.61], [0.03, 4.16, 25.61], [0.13, 1.16, 25.61], [2.89, 4.38, 25.61], [4.22, 2.75, 27.35], [1.46, 2.77, 27.35], [0.08, 1.41, 27.7], [2.83, 4.13, 27.7], [1.47, 5.53, 27.64], [4.23, 5.53, 27.64], [0.11, 1.52, 29.6], [2.88, 4.0, 29.59], [2.76, 0.94, 30.24], [5.52, 4.59, 30.24], [4.52, 3.12, 31.88], [1.76, 2.42, 31.86], [1.24, 0.02, 43.45], [4.0, 0.02, 43.45], [5.37, 1.4, 41.26], [5.37, 4.17, 41.33], [1.24, 0.02, 39.2], [3.99, 0.02, 39.2], [5.37, 1.38, 37.13], [5.37, 4.15, 37.12], [1.3, 0.06, 34.91], [4.06, 5.52, 34.91], [5.51, 1.36, 32.13], [5.44, 4.14, 33.14], [3.99, 2.79, 43.45], [1.24, 2.79, 43.45], [2.61, 4.17, 41.26], [2.61, 1.4, 41.33], [4.0, 2.79, 39.2], [1.24, 2.79, 39.2], [2.62, 4.2, 37.13], [2.61, 1.43, 37.12], [3.98, 2.78, 35.02], [1.22, 2.8, 35.02], [2.74, 4.19, 32.16], [2.68, 1.43, 33.15]], "relaxed_positions_A": [[1.39, 0.34, 6.95], [4.15, 5.21, 6.95], [5.3, 0.95, 8.06], [2.54, 4.6, 8.05], [2.87, 0.78, 9.36], [0.11, 4.76, 9.36], [2.83, 1.35, 11.16], [0.07, 4.18, 11.16], [4.29, 2.71, 11.1], [1.53, 2.82, 11.1], [1.44, 0.04, 11.62], [4.2, 5.49, 11.62], [2.79, 4.14, 13.24], [0.03, 1.39, 13.24], [0.13, 3.92, 13.24], [2.89, 1.61, 13.24], [4.17, 5.45, 14.95], [1.41, 0.08, 14.95], [1.6, 2.88, 15.34], [4.36, 2.65, 15.34], [0.07, 4.16, 15.34], [2.83, 1.37, 15.34], [0.15, 4.5, 17.19], [2.91, 1.03, 17.19], [2.55, 4.32, 18.18], [5.3, 1.22, 18.18], [1.3, 2.82, 19.39], [4.06, 2.71, 19.39], [4.06, 5.48, 19.46], [1.3, 0.05, 19.46], [5.3, 3.98, 20.67], [2.55, 1.55, 20.67], [2.91, 3.8, 21.66], [0.15, 1.73, 21.66], [2.83, 4.14, 23.51], [0.07, 1.39, 23.51], [4.36, 5.42, 23.51], [1.6, 0.12, 23.51], [1.41, 2.85, 23.9], [4.17, 2.68, 23.9], [2.79, 1.37, 25.61], [0.03, 4.16, 25.61], [0.13, 1.16, 25.61], [2.89, 4.38, 25.61], [4.21, 2.74, 27.34], [1.45, 2.79, 27.34], [0.07, 1.38, 27.68], [2.83, 4.15, 27.68], [1.5, 5.56, 27.61], [4.26, 5.5, 27.61], [0.09, 1.56, 29.58], [2.85, 3.98, 29.58], [2.82, 1.33, 32.4], [5.57, 4.22, 32.4], [3.78, 3.02, 35.46], [1.02, 2.53, 35.46], [0.83, 0.01, 45.66], [3.59, 0.01, 45.65], [4.97, 1.39, 43.47], [4.97, 4.16, 43.54], [0.83, 0.01, 41.41], [3.59, 0.01, 41.41], [4.97, 1.38, 39.33], [4.97, 4.16, 39.34], [0.61, -0.16, 37.19], [3.37, 5.71, 37.19], [5.57, 1.45, 31.43], [5.34, 3.81, 35.04], [3.59, 2.78, 45.66], [0.83, 2.78, 45.65], [2.21, 4.16, 43.47], [2.21, 1.39, 43.54], [3.59, 2.77, 41.41], [0.83, 2.77, 41.41], [2.21, 4.17, 39.33], [2.22, 1.39, 39.34], [3.69, 2.91, 37.3], [0.93, 2.64, 37.3], [2.82, 4.09, 31.43], [2.58, 1.74, 35.04]], "largest_force_eV_per_A": 0.022}, "notes_on_the_results": {"warnings": ["SrBi₂Ta₂O₉'s bare levels, and so the dipole, are those of its partly filled plane, and may be far from a real surface's. So may the line-up, where the crystals hardly bond.", "The joined cell has rearranged, moving an atom of O in SrBi₂Ta₂O₉ by 3.6 Å and an atom of Sc in ScAl₃ by 3.8 Å, and another search could end elsewhere.", "The crystals have begun to react or mix, and the values include that. These atoms have lost at least half of their shortest bonds to their own crystal, and are bonded to the other: 2 Bi of SrBi₂Ta₂O₉ (from O to Al), 2 O of SrBi₂Ta₂O₉ (from Bi to Al) and 2 Sc of ScAl₃ (from Al to O).", "Alone, the slab of SrBi₂Ta₂O₉ has rearranged, moving an atom of Bi by 2.6 Å. Its bare levels are that slab's, and the work is measured against it."]}, "run_times": ["structure search with the learned potential PET-MAD and D3 (80 atoms): 390 s on 16 vCPUs (AMD EPYC).", "r²SCAN+rVV10 potentials and edges of a bulk crystal in our DFT code (28 atoms): 16 s on 16 vCPUs (AMD EPYC).", "HSE06 band edges of a bulk crystal in our DFT code (28 atoms): 33 s on 60 vCPUs (AMD EPYC).", "r²SCAN+rVV10 relaxation of a slab in our DFT code, 5 runs (24 to 80 atoms): 38 to 1,150 s each on 16 vCPUs (Intel Xeon).", "r²SCAN+rVV10 relaxation of a slab in our DFT code (80 atoms): 1,875 s on 16 vCPUs (Intel Xeon).", "r²SCAN+rVV10 single point of a slab in our DFT code (80 atoms): 487 s on 16 vCPUs (Intel Xeon).", "r²SCAN+rVV10 single point of a slab in our DFT code, 4 runs (24 to 80 atoms): 21 to 240 s each on 16 vCPUs (Intel Xeon)."]}